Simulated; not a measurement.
{"formula": "Sc3PtC", "space_group": "Imma", "property": "plasma frequency and Fermi velocity", "method": {"name": "r²SCAN", "program": "The DFT code and BoltzTraP2 26.3.1", "known_error": "In our tests on 28 metals, its plasma frequencies missed the measured ones by 13% in the median and were mostly too high, most of all in the magnets Fe and FeSn, at 1.7 and 2.6 times the measured."}, "notes": ["BoltzTraP2 interpolated the bands from 3736 irreducible k-points. The sums over the Fermi surface are at 300 K, without spin–orbit coupling. The plasma frequency is Drude's, unscreened. All electrons are taken to have one mean free path λ, which isn't calculated. Correlations that make electrons heavier are left out."], "structure": {"cell": {"a": 6.318, "b": 8.79, "c": 6.269}, "sites": [["Sc", "4e", 0, 0.25, 0.0879], ["Sc", "8g", 0.25, 0.5471, 0.25], ["Pt", "4e", 0, 0.25, 0.5112], ["C", "4a", 0, 0, 0]], "relaxed_in": "r²SCAN", "starting_structure": "a guess, made by putting other elements into another crystal's structure, and relaxing or resizing it with learned potentials"}, "values": {"plasma_frequency_eV": 1.99, "rms_fermi_velocity_1e5_m_per_s": 1.68, "resistivity_times_mean_free_path_1e-16_ohm_m2": 24.8, "lowest_plasma_frequency_eV": 1.4, "highest_plasma_frequency_eV": 2.46, "resistivity_times_mean_free_path_along_best_axis_1e-16_ohm_m2": 17.8, "resistivity_times_mean_free_path_along_worst_axis_1e-16_ohm_m2": 47.2}, "ground_state": {"method": "r²SCAN", "program": "dft", "energy_above_hull_meV_per_atom": 7, "magnetic_order": "none"}, "notes_on_the_results": {"notes": ["The plasma frequency is 2.46 eV along a, 1.97 along b and 1.40 along c, with a root mean square of 1.99. On their own k-mesh, these sums have 0.93 states per eV and atom at the Fermi level.", "The resistivity times λ is 17.8 × 10⁻¹⁶ Ω m² along a, 23.0 along b and 47.2 along c, with a harmonic mean of 24.8."]}, "run_times": {"this_property": ["r²SCAN single point with band energies, 11 runs (10 atoms, 300 k-points): from 9 s (bands at 77 k-points) to 36 s (bands at 1,245 k-points) on 16 vCPUs (AMD EPYC), summing to 3.7 min.", "BoltzTraP2, band interpolation and Boltzmann transport, 4 runs (10 atoms, 6 bands): from 5 s (77 irreducible k-points) to 12 s (1,331 irreducible k-points) on 4 vCPUs (Intel Xeon), summing to 28 s.", "BoltzTraP2, band interpolation and Boltzmann transport (10 atoms, 6 bands, 3,736 irreducible k-points): 60 s on 32 vCPUs (AMD EPYC).", "Together these used 93 vCPU-minutes."]}}